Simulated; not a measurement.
{"formula": "Cs2LiCeAt6", "space_group": "Fm-3m", "property": "relaxed structure and formation energy", "method": {"name": "r²SCAN+rVV10", "program": "our DFT code", "known_error": "On compounds with a large volume per atom in our tests, it missed measured formation enthalpies by 0.06 eV per atom and volumes by 1.7% on average."}, "notes": ["A learned potential took the relaxation's first steps, and DFT finished it. No distortion of lower symmetry was looked for, except any that an order of spins or orbitals brings, so the crystal may be unstable against one.", "The values with spin–orbit coupling rest on a further run, with no atom moved and the spins started along c. All the others leave it out. In our tests on six compounds, our DFT code and VASP differed by 0.01 eV per atom on average in the coupling's effect on the formation energy.", "The hull is built from a list of measured and predicted phases of these elements, in the same method. Most of those were relaxed by a learned potential and then loosely by DFT, which in a few left the potential's cell as it was.", "Our list of phases has no other structure of this formula, so none was compared.", "Nearly all the compounds of At from which the hull is built are copies of like elements' compounds, so a missing competing phase is likelier than usual.", "r²SCAN leaves the 4f electron of trivalent Ce at the Fermi level, which can make an insulator a metal. A partly filled 4f shell has several states in r²SCAN, and a calculation can end in one that is up to 0.1 eV per atom above the lowest. Spin–orbit coupling, left out unless a result names it, is strong in At. In our r²SCAN tests it raised four astatides' formation energies by 0.2 eV per At atom, lowered KAtF₄'s by as much, and narrowed the astatides' gaps by up to 0.9 eV.", "Astatine has no stable isotope, so this crystal is radioactive.", "r²SCAN+rVV10 can choose the wrong magnetic order, or give one to a crystal that really has none.", "The moment on Ce is the spin alone, without the orbital moment, which opposes the spin and is usually larger."], "caution": "Some of these results are doubtful; see the notes after them.", "values": {"formation_energy_eV_per_atom": -1.424, "energy_above_hull_meV_per_atom": 13, "band_gap_eV": 1.1, "gap_is_direct": true, "least_direct_gap_eV": 1.1, "density_g_per_cm3": 5.88, "volume_Å3_per_atom": 47.2, "magnetic_order": "ferromagnetic", "kind_of_order_is_decided_in_this_method": false, "net_moment_μB_per_formula_unit": 1.0, "formation_energy_with_spin_orbit_eV_per_atom": -1.302, "band_gap_with_spin_orbit_eV": 1.05, "dimensions_of_bonding": 3, "is_polar": false, "nearest_neighbours_Å": {"Li–At": 3.0, "Ce–At": 3.18, "Cs–At": 4.37}, "neighbours": {"Cs": "12 At at 4.37 Å [CsAt₁₂ cuboctahedron]", "Li": "6 At at 3.00 Å [LiAt₆ octahedron]", "Ce": "6 At at 3.18 Å [CeAt₆ octahedron]", "At": "1 Li at 3.00 Å, 1 Ce at 3.18 Å and 4 Cs at 4.37 Å"}, "lowest_mixture_of_other_formulas": [{"formula": "Cs3CeAt6", "space_group": "P4_2/m", "share_of_atoms": 0.667, "formation_energy_eV_per_atom": -1.541, "structure_is_by_analogy": true}, {"formula": "LiAt", "space_group": "P6_3/mmc", "share_of_atoms": 0.2, "formation_energy_eV_per_atom": -1.147, "structure_is_by_analogy": true}, {"formula": "CeAt3", "space_group": "P6_3/m", "share_of_atoms": 0.133, "formation_energy_eV_per_atom": -1.351, "structure_is_by_analogy": true}], "energy_above_that_mixture_meV_per_atom": 13}, "structure": {"cell": {"a": 12.36}, "sites": [["Cs", "8c", 0.25, 0.25, 0.25], ["Li", "4a", 0, 0, 0], ["Ce", "4b", 0.5, 0.5, 0.5], ["At", "24e", 0.2426, 0, 0]], "relaxed_in": "r²SCAN+rVV10", "before_relaxation": {"source": "a guess, made by putting other elements into another crystal's structure, with its cell estimated from like compounds, by learned potentials and a fit to DFT's volumes", "space_group": "Fm-3m", "cell": {"a": 12.541}, "sites": [["Cs", "8c", 0.25, 0.25, 0.25], ["Li", "4a", 0, 0, 0], ["Ce", "4b", 0.5, 0.5, 0.5], ["At", "24e", 0.2443, 0, 0]]}}, "notes_on_the_results": {"notes": ["The formation energy is relative to bcc Cs, bcc Li, fcc Ce and solid At₂ (a calculated form, as the solid has never been made).", "The relaxed crystal is itself among the listed phases, one built by analogy with a form of Cs₂LiCeI₆.", "The magnetic order is undecided, since the lowest states are too close to rank with confidence. The spins lie 8.7 Å or more apart and hardly couple, so they would be paramagnetic at all but the lowest temperatures.", "The band gap is direct, at L. Both edges of the gap belong to the majority spin. The valence bands are as high at W, to within 0.01 eV.", "Spin–orbit coupling changes the gap by at most a third, and on average narrows the direct gaps by under a third of the least one, so the bands are taken not to be inverted by it.", "Beside the open 4f shell of trivalent Ce, the gap in r²SCAN+rVV10 usually opens at the 4f levels, and one of this size was typically a third of HSE06's in our tests."]}, "run_times": {"relaxation_and_ground_state": ["The learned potential PET-MAD, first guess at the structure, which DFT may not use (10 atoms): 12 s on 4 vCPUs (AMD EPYC).", "Our DFT code, r²SCAN+rVV10 single point, 5 runs: from 44 s (10 atoms, 16 k-points, spin-polarised, light settings) to 6.0 min (20 atoms, 8 k-points, spin-polarised, light settings) on 4 vCPUs (Intel Xeon), summing to 9.9 min.", "Our DFT code, r²SCAN+rVV10 single point (20 atoms, 16 k-points, spin-polarised, light settings): 25 s on 16 vCPUs (Intel Xeon).", "Our DFT code, r²SCAN+rVV10 relaxation, 6 runs (spin-polarised): from 61 s (10 atoms, 108 k-points, 2 steps) to 4.9 min (10 atoms, 5×5×5 k-mesh, 16 steps) on 16 vCPUs (Intel Xeon), summing to 18 min.", "Our DFT code, r²SCAN+rVV10 single point with band energies, 3 runs (10 atoms, 108 k-points, spin-polarised): from 59 s (bands at 24 k-points) to 77 s (bands at 31 k-points) on 16 vCPUs (Intel Xeon), summing to 3.4 min.", "Our DFT code, r²SCAN+rVV10 single point with band energies (10 atoms, 16 k-points, bands at 14 k-points, spin-polarised): 1.7 min on 4 vCPUs (Intel Xeon).", "Our DFT code, r²SCAN+rVV10+SOC single point with band energies, 2 runs (10 atoms, 16 k-points): 2.2 min (bands at 14 k-points) and 9.8 min (with a search for the band edges over many further k-points) on 16 vCPUs (Intel Xeon).", "Together these used 9.9 vCPU-hours."]}}